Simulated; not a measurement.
{"material": "Im-3m W(111) on Pnma SnS(100)", "family": "metals on semiconductors and insulators", "design": {"substrate": "SnS", "film": "W", "fit": 1}, "method": "One abrupt interface between two stoichiometric slabs in vacuum, at 0 K, with the film strained to the substrate. Indices are on the axes of each space group's standard setting. Each crystal was relaxed beforehand in r²SCAN+rVV10 in VASP. The learned potential PET-MAD ranked its faces and endings, and with D3 chose the arrangement, and but for magnetic metals and some other magnets set the film's thinning and inner displacements and each slab's far face, which DFT holds as they are. r²SCAN+rVV10 in our DFT code (PAW, 480 eV, dipole correction) relaxed up to 6 Å on each side of the interface, and the same atoms of each slab alone, for up to three pairs of endings. The values are those of the pair with the highest work of separation less the cost of its two cuts, which is the potential's less what the bare slabs gain in DFT. Band edges are those of the unstrained bulk crystals in HSE06, plus any spin–orbit shift, lined up by the atoms' potentials in each slab's middle, and followed to the interface along any field there. The spin–orbit shifts of SnS are from r²SCAN in VASP.", "check_against_measurements": {"summary": "The barriers were compared with published measurements on 249 pairs, whatever face was measured and with a pair's two barriers related by its measured gap, and were 0.45 eV off for electrons and 0.53 for holes (root mean square), with the largest misses on wide gaps. Their differences between two substrates under one metal beat predicting none, though for electrons only narrowly without the gaps of over 5 eV, but those between two metals on one substrate didn't: they were 0.44 eV off against 0.38, though 70% of those measured at 0.2 eV or more had the right sign. The works were compared with those of 62 pairs, mostly from liquid drops on ceramics or glass and then raised by 28% (the median by which the solid metals' calculated surface energies exceed their liquids' measured surface tensions), and were 0.76 J/m² too high on average, most of all on nitrides, SiC and diamond, and their differences were worse than predicting none (1.04 against 0.54 J/m²). The dipole is unchecked. Where two metals' barriers were calculated to differ by 0.65 eV or more, the measured difference was typically a third of that, so a ranking of metals is the calculation's, and may not hold in real contacts. The 25 electron barriers that were calculated at 0.6 eV or less, with 1.5 eV or more for holes, were 0.5 eV too low on average. About a fifth of the library was added after this comparison: most of its magnets, ordered alloys and semimetals, every crystal of over 24 atoms, and those with Pr, Nd or a noble gas. Eleven electron barriers with those metals, seven of them Cr's, were then 0.77 eV off, or 0.43 without Cr on BN, which was 2.2 eV too low. Three more were stopped unfinished.", "properties": {"electron barrier": {"bar": "missed, with an error in a change of substrate of 0.63 eV, against a bar of 0.40 and 1.31 for predicting no change", "least_change_taken_as_resolved": "0.65 eV"}, "hole barrier": {"bar": "missed, with an error in a change of substrate of 0.80 eV, against a bar of 0.40 and 1.71 for predicting no change", "least_change_taken_as_resolved": "0.8 eV"}}, "failed": {"a barrier's change between two metals on one substrate": "an error of 0.44 eV, against a bar of 0.40 and 0.38 for predicting no change", "work of separation": "an error in a change of 1.04 J/m², against a bar of 0.45 and 0.54 for predicting no change"}}, "known_limit": "Against measurements of liquid metals on crystals with a gap, this method's works of separation did worse than predicting no change. They are those of ideal, clean faces, and can be many times the measured ones, above all on diamond, SiC and nitrides.", "warnings": ["Nothing tests how far the two crystals would react in time, or whether this interface could be grown. Other faces, endings or oxygen contents can give very different values."], "caution": "Some of these results are doubtful; see the notes after them.", "substrate": {"formula": "SnS", "space_group": "Pnma", "lattice_lengths_A": [11.164, 3.962, 4.426], "face": "(100)", "cells_in_the_ending": 1, "outer_planes_before_relaxing": "Sn, S at 0.3 Å, S at 2.6 Å, Sn at 2.9 Å", "on_the_relaxed_bare_face": "each element's outermost atom lies at a depth of 0.0 Å for Sn and 0.4 Å for S", "hse06_gap_eV": 1.13, "r2scan_rvv10_gap_without_spin_orbit_coupling_eV": 1.05, "spin_orbit_coupling_included": true, "bare_ionisation_energy_eV": 4.7, "bare_electron_affinity_eV": 3.57}, "film": {"formula": "W", "space_group": "Im-3m", "lattice_lengths_A": [3.159, 3.159, 3.159], "face": "(111)", "cells_in_the_ending": 1, "outer_planes_before_relaxing": "W, W at 0.9 Å, W at 1.8 Å, W at 2.7 Å", "note": "The lattice lengths are the unstrained crystal's, and the bare levels the strained film's.", "bare_work_function_eV": 4.24}, "fit": "2 cells of W(111) on 2 of SnS(100), with [10-1] along [001], in 35.1 Å² and 58 atoms; the film is strained by +2.4% and −0.9% in the plane and −0.4% along its normal", "values": {"electron_barrier_eV": 0.3, "hole_barrier_eV": 0.83, "work_of_separation_J_per_m2": 2.43, "shortest_distance_across_A": 2.44, "interface_dipole_eV": 0.37}, "standard_errors": {}, "definitions": {"electron_barrier_eV": "The substrate's conduction edge less the Fermi level.", "hole_barrier_eV": "The Fermi level less the substrate's valence edge.", "work_of_separation_J_per_m2": "The energy to part the interface into two relaxed slabs, with the film still strained.", "shortest_distance_across_A": "The shortest distance between an atom of the substrate and one of the film.", "interface_dipole_eV": "How far joining raises the film's levels against the substrate's, from where a common vacuum level puts them."}, "search": ["the learned potential PET-MAD, with D3's dispersion, relaxed 32 placings, and has a work of separation of 2.68 J/m² for this one", "SnS ends, before relaxing and in one cell of its face, in Sn, S at 0.3 Å, S at 2.6 Å, Sn at 2.9 Å"], "other_endings": [], "bonding": "shortest distance across 2.44 Å (W–S, the film's atom first); contacts within 1.17 times their covalent radii and 0.7 Å of both atoms' shortest: W–S 11.4 per nm² at 2.44–2.57 Å, W–Sn 25.7 per nm² at 2.74–3.36 Å", "structure": {"cell_A": [[0.0, 4.426, 0.0], [-7.924, 0.0, 0.0], [0.0, 0.0, 46.08]], "symbols": "Sn S S Sn Sn S S Sn Sn S S Sn Sn S S Sn Sn S S Sn Sn S S Sn Sn S S Sn Sn S S Sn W W W W W W W W W W W W W W W W W W W W W W W W W W", "substrate_atoms": 32, "positions_from_the_learned_potential_A": [[-1.0, 3.97, 6.99], [-2.98, 2.23, 7.35], [-1.0, 0.01, 9.55], [-2.98, 1.74, 9.9], [-0.99, 2.77, 12.6], [-2.97, 0.07, 12.95], [-0.99, 2.28, 15.19], [-2.97, 0.56, 15.54], [-0.99, 3.87, 18.18], [-2.97, 2.14, 18.53], [-0.99, 4.36, 20.77], [-2.97, 1.66, 21.12], [-1.1, 2.93, 24.17], [-3.03, 0.22, 24.13], [-0.56, 2.73, 27.19], [-3.01, 0.51, 27.4], [-4.96, 3.97, 6.99], [-6.94, 2.23, 7.35], [-4.96, 0.01, 9.55], [-6.94, 1.74, 9.9], [-4.95, 2.77, 12.6], [-6.93, 0.07, 12.95], [-4.95, 2.28, 15.19], [-6.93, 0.56, 15.54], [-4.95, 3.87, 18.18], [-6.93, 2.14, 18.53], [-4.95, 4.36, 20.77], [-6.93, 1.66, 21.12], [-4.9, 3.05, 23.41], [-6.97, 0.19, 23.97], [-5.11, 2.53, 26.14], [-6.35, 0.34, 26.54], [-0.47, 0.53, 39.09], [-7.05, 2.74, 38.32], [-5.73, 0.53, 37.49], [-4.42, 2.74, 36.58], [-7.06, 2.74, 35.65], [-5.74, 0.53, 34.75], [-0.46, 0.53, 33.83], [-7.08, 2.74, 32.9], [-5.75, 0.53, 32.03], [-0.48, 0.53, 31.07], [-7.06, 2.74, 30.19], [-5.72, 0.52, 29.35], [-0.38, 0.53, 28.44], [-4.43, 2.74, 39.09], [-3.09, 0.53, 38.32], [-1.77, 2.74, 37.49], [-0.46, 0.53, 36.58], [-3.1, 0.53, 35.65], [-1.78, 2.74, 34.75], [-4.42, 2.74, 33.83], [-3.09, 0.53, 32.93], [-1.78, 2.74, 32.01], [-4.43, 2.74, 31.15], [-3.11, 0.53, 30.28], [-1.87, 2.74, 29.26], [-4.48, 2.76, 28.46]], "relaxed_positions_A": [[-1.0, 3.97, 6.99], [-2.98, 2.23, 7.35], [-1.0, 0.01, 9.55], [-2.98, 1.74, 9.9], [-0.99, 2.77, 12.6], [-2.97, 0.07, 12.95], [-0.99, 2.28, 15.19], [-2.97, 0.56, 15.54], [-0.99, 3.87, 18.18], [-2.97, 2.14, 18.53], [-0.99, 4.36, 20.77], [-2.97, 1.66, 21.12], [-1.13, 2.8, 24.33], [-3.02, 0.15, 24.08], [-0.51, 2.78, 27.18], [-3.0, 0.54, 27.38], [-4.96, 3.97, 6.99], [-6.94, 2.23, 7.35], [-4.96, 0.01, 9.55], [-6.94, 1.74, 9.9], [-4.95, 2.77, 12.6], [-6.93, 0.07, 12.95], [-4.95, 2.28, 15.19], [-6.93, 0.56, 15.54], [-4.95, 3.87, 18.18], [-6.93, 2.14, 18.53], [-4.95, 4.36, 20.77], [-6.93, 1.66, 21.12], [-4.9, 2.98, 23.43], [-7.03, 0.08, 24.1], [-5.02, 2.37, 26.13], [-6.3, 0.22, 26.57], [-0.47, 0.58, 39.08], [-7.05, 2.79, 38.31], [-5.73, 0.58, 37.49], [-4.41, 2.79, 36.58], [-7.05, 2.79, 35.64], [-5.73, 0.58, 34.74], [-0.46, 0.58, 33.83], [-7.07, 2.79, 32.89], [-5.75, 0.58, 32.03], [-0.47, 0.58, 31.07], [-7.07, 2.8, 30.21], [-5.73, 0.59, 29.35], [-0.37, 0.6, 28.42], [-4.43, 2.79, 39.08], [-3.08, 0.58, 38.31], [-1.76, 2.79, 37.49], [-0.45, 0.58, 36.58], [-3.09, 0.58, 35.64], [-1.77, 2.79, 34.74], [-4.42, 2.79, 33.83], [-3.09, 0.58, 32.92], [-1.78, 2.8, 32.01], [-4.43, 2.79, 31.13], [-3.11, 0.59, 30.26], [-1.88, 2.79, 29.27], [-4.48, 2.86, 28.46]], "largest_force_eV_per_A": 0.055}, "notes_on_the_results": {"warnings": ["The comparison with measurements had no search of the whole zone, and took every spin–orbit shift from r²SCAN, so it doesn't test how the edges of SnS are found here."]}, "run_times": ["structure search with the learned potential PET-MAD and D3 (58 atoms): 138 s on 16 vCPUs (AMD EPYC).", "r²SCAN+rVV10 potentials and edges of a bulk crystal in our DFT code (8 atoms): 8 s on 16 vCPUs (Intel Xeon).", "HSE06 band edges of a bulk crystal in our DFT code (8 atoms): 20 s on 16 vCPUs (Intel Xeon).", "r²SCAN+rVV10 relaxation of a slab in our DFT code, 3 runs (26 to 58 atoms): 29 to 123 s each on 16 vCPUs (AMD EPYC).", "r²SCAN+rVV10 single point of a slab in our DFT code, 3 runs (26 to 58 atoms): 19 to 116 s each on 16 vCPUs (AMD EPYC).", "HSE06 band edges of SnS, at listed points and over the zone, in our DFT code (8 atoms): 13 s on 16 vCPUs (AMD EPYC)."]}